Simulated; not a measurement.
{"formula": "Ti(TeO3)2", "space_group": "P2_1/c", "property": "orbital make-up of the electronic states", "method": {"name": "r²SCAN, with Löwdin's projections of the states", "program": "our DFT code", "known_error": "In our tests on 61 crystals, our DFT code and VASP agreed within 0.05 eV on a centre and 1 point on a share nine times in ten, but another choice of orbitals often changes a share by 10 to 60% of itself, and typically moves a centre by 0.1 eV, or by 0.3 for an early metal's d and 0.7 for a metal's p."}, "notes": ["Our DFT code projects the states on free atoms' orbitals, made orthogonal by Löwdin's method, and our own script averages over energy, so counts and shares are approximate.", "A shell's centre is the mean energy of the middle 80% of its filled states, over all its element's atoms, and its marks are the means around their 10% and 90% points. Its count includes its share of the bonds, so a formally empty shell has one too.", "What a shell has below the lowest energy that is counted, as in the 2s bands of N, O and F, is left out, so its count can be short.", "Energies are from the valence-band top, and states are counted down to −12 eV, or −17 for Te 5s. A shell may have gaps between its marks, so its centre is a mean and needn't be a level. Weight in a distant band can pull a mark far out, and the centre too.", "The shares of the highest filled and the lowest empty state are means over any states that are degenerate with them. Those within 0.3 eV can differ, since a flatter band nearby can outweigh that state.", "The rest of the states lies in shells that aren't named, such as most elements' outer s, or in no orbital, as between the atoms. Most metals' empty p shells aren't projected on, so their neighbours' counts and shares take in part of that weight.", "These states are calculated without spin–orbit coupling, which would split Te 5p.", "The remaining notes are on the crystal's structure and ground state.", "The gap in r²SCAN is typically 20 to 30% too narrow, by our tests."], "values": {"filled_shells": {"Ti 3d": {"electrons_per_atom": 1.9, "centre_eV": -3.3, "lower_mark_eV": -5.9, "upper_mark_eV": -1.3}, "Te 5s": {"electrons_per_atom": 1.3, "centre_eV": -7.67, "lower_mark_eV": -9.6, "upper_mark_eV": -0.8}, "Te 5p": {"electrons_per_atom": 1.9, "centre_eV": -3.93, "lower_mark_eV": -5.3, "upper_mark_eV": -1.1}, "O 2p": {"electrons_per_atom": 5.0, "centre_eV": -2.35, "lower_mark_eV": -5.4, "upper_mark_eV": -0.6}}, "shares_within_0.3_eV_of_the_valence_band_top_percent": {"O 2p": 81, "Te 5s": 8, "Te 5p": 7, "Ti 3d": 1, "the rest": 2}, "shares_within_0.3_eV_of_the_conduction_band_bottom_percent": {"Ti 3d": 76, "Te 5p": 13, "O 2p": 6, "the rest": 4}, "shares_of_the_highest_filled_state_percent": {"O 2p": 84, "Te 5s": 7, "Te 5p": 6, "Ti 3d": 1, "the rest": 2}, "shares_of_the_lowest_empty_state_percent": {"Ti 3d": 68, "Te 5p": 22, "O 2p": 4, "the rest": 6}}, "structure": {"cell": {"a": 4.878, "b": 8.441, "c": 7.135, "beta": 110.01}, "sites": [["Ti", "2a", 0, 0, 0], ["Te", "4e", 0.3959, 0.1486, 0.6835], ["O", "4e", 0.1092, 0.0655, 0.7733], ["O", "4e", 0.2851, 0.1379, 0.1847], ["O", "4e", 0.2999, 0.668, 0.5708]], "relaxed_in": "r²SCAN", "starting_structure": "a guess, made by putting other elements into another crystal's structure, and relaxing or resizing it with learned potentials"}, "ground_state": {"method": "r²SCAN", "program": "our DFT code", "energy_above_hull_meV_per_atom": 25, "magnetic_order": "none"}, "run_times": {"this_property": ["Our DFT code, r²SCAN single point with density of states (18 atoms, 72 k-points, 756-point k-mesh for the density of states): 36 s on 16 vCPUs (AMD EPYC)."]}}